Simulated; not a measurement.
{"formula": "Sc6Fe5Al7", "space_group": "P6_3/mcm", "property": "orbital make-up of the electronic states", "method": {"name": "r²SCAN, with Löwdin's projections of the states", "program": "our DFT code", "known_error": "In our tests on 61 crystals, our DFT code and VASP agreed within 0.05 eV on a centre and 1 point on a share nine times in ten, but another choice of orbitals often changes a share by 10 to 60% of itself, and typically moves a centre by 0.1 eV, or by 0.3 for an early metal's d and 0.7 for a metal's p."}, "notes": ["Our DFT code projects the states on free atoms' orbitals, made orthogonal by Löwdin's method, and our own script averages over energy, so counts and shares are approximate.", "A shell's centre is the mean energy of the middle 80% of its filled states, over all its element's atoms, and its marks are the means around their 10% and 90% points. Its count includes its share of the bonds, so a formally empty shell has one too.", "Energies are from the Fermi level, and states are counted down to −12 eV, or −17 for Sc 3d and Al 3p. A shell may have gaps between its marks, so its centre is a mean and needn't be a level. Weight in a distant band can pull a mark far out, and the centre too.", "Densities of states are of both spins, and are converged to about 5%, except beside narrow peaks and in dips. Those at the Fermi level are averaged over about 0.1 eV, so beside a steep edge they take in its tail.", "The rest of the states lies in shells that aren't named, such as most elements' outer s, or in no orbital, as between the atoms. Most metals' empty p shells aren't projected on, so their neighbours' counts and shares take in part of that weight.", "The d shell of Sc is wide enough to take in part of the neighbours' states, so its weight in the filled states and at the Fermi level can be too high.", "The remaining notes are on the crystal's structure and ground state.", "r²SCAN can give a metal moments that are too large, or that the real one lacks, and can choose the wrong order."], "caution": "The crystal's structure or ground state is in some doubt; see the notes after the results.", "structure": {"cell": {"a": 9.017, "c": 8.444}, "sites": [["Sc", "12k", 0.3315, 0, 0.0583], ["Fe", "4d", "1/3", "2/3", 0], ["Fe", "6g", 0.8454, 0, 0.25], ["Al", "2b", 0, 0, 0], ["Al", "12j", 0.1684, 0.6786, 0.25]], "relaxed_in": "r²SCAN", "starting_structure": "a guess, made by putting other elements into another crystal's structure, and relaxing or resizing it with learned potentials"}, "values": {"filled_shells": {"Sc 3d": {"electrons_per_atom": 1.8, "centre_eV": -1.62, "lower_mark_eV": -4.5, "upper_mark_eV": -0.3}, "Fe 3d": {"electrons_per_atom": 6.8, "centre_eV": -2.39, "lower_mark_eV": -3.8, "upper_mark_eV": -0.7}, "Al 3p": {"electrons_per_atom": 2.7, "centre_eV": -2.86, "lower_mark_eV": -6.2, "upper_mark_eV": -0.7}}, "states_at_the_fermi_level_per_eV_per_atom": 0.63, "mean_states_per_eV_per_atom_in_ranges_from_the_fermi_level": {"−1.5 to 0 eV": 0.85, "−0.3 to 0 eV": 0.62, "0 to 0.3 eV": 0.69, "0 to 1.5 eV": 0.86}, "shares_at_the_fermi_level_percent": {"Sc 3d": 41, "Fe 3d": 30, "Al 3p": 17, "the rest": 12}, "states_at_the_fermi_level_per_eV_per_atom_of_its_element": {"Sc 3d": 0.76, "Fe 3d": 0.68, "Al 3p": 0.28}}, "ground_state": {"method": "r²SCAN", "program": "our DFT code", "energy_above_hull_meV_per_atom": 0, "magnetic_order": "antiferromagnetic"}, "notes_on_the_results": {"notes": ["Within 1.5 eV of the Fermi level the density of states, per eV and atom and averaged over about 0.1 eV, is highest (1.20) at −1.00 eV. Within 1.5 eV of the Fermi level it is lowest (0.57) at −0.15 eV.", "The remaining notes are on the crystal's structure and ground state.", "In its magnetic order, a distortion shifts atoms by up to 0.02 Å, which is averaged out in the structure that is given."]}, "run_times": {"this_property": ["Our DFT code, r²SCAN single point with density of states (36 atoms, 5×5×5 k-mesh, 648-point k-mesh for the density of states, spin-polarised): 13 min on 16 vCPUs (Intel Xeon)."]}}